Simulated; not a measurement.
{"formula": "Ba2LaNbO6", "space_group": "R-3", "property": "phonon spectrum", "method": {"name": "harmonic phonons by finite displacements in r²SCAN", "program": "The DFT code for the forces and phonopy 4.13 for the dynamical matrices, with our own scripts for the force constants, their interpolation and the sums", "known_error": "In our tests of r²SCAN on insulators without moments, the highest optical frequency at Γ, without any longitudinal shift, was typically 1.3% from the measured one (91 crystals) and the entropy at 298 K 1.2% (62), with nine in ten within about 6 and 4%, but one soft polar mode was 30% too low. Those tests had phonopy's usual interpolation, and not this one, which hasn't been tested against measurement. It's least sure for the softest sound waves, which it can make too stiff or too soft, and so for the displacements, above all in layers, chains or molecules."}, "notes": ["The force constants are from frozen waves at 4 distinct wavevectors, on a superlattice that is at least 12 Å across.", "The LO–TO splitting is from Born charges and ε∞ found by perturbation theory with r²SCAN.", "The sums over the modes are given whether or not the crystal survives to each temperature, and leave out anharmonicity and thermal expansion.", "An instability between the calculated wavevectors could be missed, as could a weak one to a uniform strain.", "The Debye temperature is that of a Debye spectrum with the same mean frequency, and can lie far from the usual one, which rests on the sound waves.", "Wavevectors q are in the reciprocal axes of the conventional cell.", "The remaining notes are on the crystal's structure and ground state.", "In a wide-gap oxide of Ti, V, Nb, Ta, Mo or W, the gap in r²SCAN is typically 0 to 15% below the measured edge of absorption, by our tests."], "caution": "Some of these results are doubtful; see the notes after them.", "structure": {"cell": {"a": 6.159, "c": 14.791}, "sites": [["Ba", "6c", 0, 0, 0.2526], ["La", "3a", 0, 0, 0], ["Nb", "3b", 0, 0, 0.5], ["O", "18f", 0.034, 0.456, 0.2446]], "relaxed_in": "r²SCAN", "starting_structure": "a guess, made by putting other elements into another crystal's structure, and relaxing or resizing it with learned potentials"}, "values": {"has_imaginary_modes": false, "highest_frequency_cm-1": 765, "optical_frequencies_at_gamma_cm-1": [31, 31, 66, 83, 108, 108, 118, 118, 140, 146, 146, 183, 183, 205, 252, 284, 295, 295, 347, 373, 373, 441, 456, 456, 492, 492, 765], "frequencies_at_zone_boundary_cm-1": {"q = (1/2, 0, 1/2)": [41, 56, 62, 63, 67, 82, 82, 105, 115, 138, 154, 164, 171, 177, 194, 195, 218, 257, 288, 298, 329, 355, 402, 402, 461, 470, 476, 487, 688, 744], "q = (0, 1/2, 1)": [46, 56, 65, 72, 81, 96, 97, 99, 106, 122, 141, 154, 155, 169, 198, 208, 212, 244, 314, 322, 328, 348, 403, 408, 437, 443, 461, 498, 654, 748], "q = (0, 0, 3/2)": [61, 61, 69, 70, 84, 84, 117, 117, 137, 137, 151, 166, 166, 177, 202, 218, 218, 250, 308, 308, 352, 352, 371, 377, 464, 464, 484, 484, 690, 742]}, "dispersion_cm-1": {"(ζ, 0, 0)": {"ζ = 0": [0, 0, 0, 31, 31, 66, 83, 108, 118, 118, 118, 140, 146, 168, 183, 205, 236, 252, 284, 295, 347, 373, 373, 378, 441, 456, 492, 492, 662, 765], "ζ = 3/4*": [57, 58, 66, 69, 77, 83, 106, 111, 121, 135, 140, 161, 166, 187, 198, 201, 220, 252, 294, 304, 335, 358, 390, 392, 453, 464, 478, 486, 676, 747], "ζ = 3/2": [46, 56, 65, 72, 81, 96, 97, 99, 106, 122, 141, 154, 155, 169, 198, 208, 212, 244, 314, 322, 328, 348, 403, 408, 437, 443, 461, 498, 654, 748]}, "(ζ, ζ, 0)": {"ζ = 0": [0, 0, 0, 31, 31, 66, 83, 108, 118, 118, 118, 140, 146, 168, 183, 205, 236, 252, 284, 295, 347, 373, 373, 378, 441, 456, 492, 492, 662, 765], "ζ = 1/3*": [44, 52, 65, 67, 71, 80, 104, 112, 118, 126, 146, 157, 163, 180, 197, 208, 214, 255, 296, 319, 324, 341, 405, 408, 451, 453, 475, 486, 671, 743], "ζ = 1/2": [46, 56, 65, 72, 81, 96, 97, 99, 106, 122, 141, 154, 155, 169, 198, 208, 212, 244, 314, 322, 328, 348, 403, 408, 437, 443, 461, 498, 654, 748]}, "(0, 0, ζ)": {"ζ = 0": [0, 0, 0, 31, 31, 83, 108, 108, 112, 118, 118, 146, 146, 183, 183, 205, 206, 264, 295, 295, 345, 347, 373, 373, 456, 456, 492, 492, 655, 765], "ζ = 3/4*": [38, 38, 70, 70, 70, 84, 107, 115, 115, 123, 123, 157, 157, 187, 204, 204, 215, 256, 295, 295, 359, 362, 366, 366, 458, 458, 490, 490, 668, 758], "ζ = 3/2": [61, 61, 69, 70, 84, 84, 117, 117, 137, 137, 151, 166, 166, 177, 202, 218, 218, 250, 308, 308, 352, 352, 371, 377, 464, 464, 484, 484, 690, 742]}}, "density_of_states": {"bin_width_cm-1": 40, "percent_of_modes": [1, 16, 12, 11, 9, 7, 3, 6, 6, 4, 3, 9, 4, 0, 0, 0, 3, 0, 3, 0]}, "mean_frequency_cm-1": 257, "mean_frequency_by_element_cm-1": {"Ba": 89, "La": 144, "Nb": 241, "O": 335}, "debye_temperature_of_the_mean_frequency_K": 493, "widest_gap_cm-1": 156, "branch_groups": [{"branches": 17, "range_cm-1": [0, 236], "kinetic_energy_percent": {"O": 40, "Ba": 35, "La": 17}}, {"branches": 1, "range_cm-1": [244, 264], "kinetic_energy_percent": {"O": 93}}, {"branches": 6, "range_cm-1": [280, 408], "kinetic_energy_percent": {"O": 74, "Nb": 22}}, {"branches": 4, "range_cm-1": [437, 498], "kinetic_energy_percent": {"O": 98}}, {"branches": 1, "range_cm-1": [654, 690], "kinetic_energy_percent": {"O": 93}}, {"branches": 1, "range_cm-1": [742, 765], "kinetic_energy_percent": {"O": 99}}], "zero_point_energy_meV_per_atom": 47.8, "vibrational_free_energy_meV_per_atom": {"50 K": 47, "100 K": 44, "200 K": 28, "298 K": 2, "600 K": -114, "1000 K": -327}, "vibrational_entropy_J_per_K_mol_atoms": {"50 K": 3.7, "100 K": 10.0, "200 K": 20.6, "298 K": 28.6, "600 K": 44.5, "1000 K": 56.9}, "isochoric_heat_capacity_J_per_K_mol_atoms": {"50 K": 6.3, "100 K": 12.2, "200 K": 18.5, "298 K": 21.2, "600 K": 23.8, "1000 K": 24.5}, "isochoric_specific_heat_at_298_K_J_per_g_K": 0.353, "mean_on_site_force_constant_N_per_m": {"Ba": 86, "La": 209, "Nb": 392, "O": 138}, "rms_displacement_along_one_axis_at_298_K_Å": null, "rms_displacement_along_one_axis_at_0_K_Å": null, "rms_displacement_by_axis_at_298_K_Å": null}, "ground_state": {"method": "r²SCAN", "program": "dft", "energy_above_hull_meV_per_atom": 0, "magnetic_order": "none"}, "notes_on_the_results": {"notes": ["For the interpolation, each force constant, apart from the dipoles' part, which is summed by Ewald's method, is shared among its pair's periodic images, with weights that fall as the seventh power of their distance, and the shares are then adjusted to meet Born and Huang's conditions of rotational invariance and zero stress. That leaves the modes at the superlattice's own wavevectors as they were calculated.", "No mode is imaginary at the wavevectors that were calculated. Between them the interpolation dips to 15i cm⁻¹ in a few modes, which is probably its own error. Calculated directly at q = (1/8, 0, 1/8), where it gave 8i, the lowest mode is 3 cm⁻¹.", "The optical frequencies at Γ are without the shift of the longitudinal modes, which takes none above the highest.", "The zone's boundary is listed only where a wave doubles the cell. The softest mode there has 54% of its kinetic energy on Ba, 25% on O and 21% on La, and moves the atoms mostly perpendicular to c. O moves furthest.", "The displacements are unsettled and may be far off, and the sums at 50 to 200 K are less sure than the rest, since they rest on the longest waves, which the interpolation makes too soft.", "The dispersion's lines are in the reciprocal axes of the conventional cell, and run from Γ up to the wave that doubles the primitive cell. A point with * is interpolated, which is least sure for the lowest branches, and can make a real mode imaginary, or an imaginary one real. At ζ = 0 the longitudinal modes have their shift for that direction. Here the interpolation may well make the lowest modes too soft."]}, "run_times": {"this_property": ["r²SCAN single point, 52 runs: from 7 s (10 atoms, 4×4×4 k-mesh) to 29 s (10 atoms, 128 k-points) on 4 vCPUs, summing to 19 min.", "r²SCAN single point, 15 runs (80 atoms, 16 k-points): 34 to 65 s each on 16 vCPUs, summing to 11 min.", "r²SCAN DFPT permittivity and Born charges with their ground state (10 atoms, 4×4×4 k-mesh, further k-points of its own for the field's response): 9 s on 16 vCPUs (AMD EPYC).", "phonopy, phonon spectrum and thermal properties from given force constants (10 atoms): 3 s on 4 vCPUs (AMD EPYC).", "phonopy, phonon spectrum and thermal properties from given force constants (10 atoms): 8 s on 1 vCPU (Intel Xeon).", "phonopy, phonon density of states from given force constants (10 atoms): 2 s on 1 vCPU (Intel Xeon).", "phonopy, phonon dispersion from given force constants (10 atoms): 1 s on 1 vCPU (Intel Xeon).", "Together these used 4.2 vCPU-hours."]}}